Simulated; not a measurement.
{"material": "C2/m NbAs₂(001) on F-43m SiGe(110)", "family": "metals on semiconductors and insulators", "design": {"substrate": "SiGe", "film": "NbAs2", "fit": 1}, "method": "One abrupt interface between two stoichiometric slabs in vacuum, at 0 K, with the film strained to the substrate. Indices are on the axes of each space group's standard setting. Each crystal was relaxed beforehand in r²SCAN+rVV10 in VASP. The learned potential PET-MAD ranked its faces and endings, and with D3 chose the arrangement, and but for magnetic metals and some other magnets set the film's thinning and inner displacements and each slab's far face, which DFT holds as they are. r²SCAN+rVV10 in our DFT code (PAW, 480 eV, dipole correction) relaxed up to 6 Å on each side of the interface, and the same atoms of each slab alone, for up to three pairs of endings. The values are those of the pair with the highest work of separation less the cost of its two cuts, which is the potential's less what the bare slabs gain in DFT. Band edges are those of the unstrained bulk crystals in HSE06, plus any spin–orbit shift from r²SCAN in VASP, lined up by the atoms' potentials in each slab's middle, and followed to the interface along any field there.", "check_against_measurements": {"summary": "The barriers were compared with published measurements on 249 pairs, whatever face was measured and with a pair's two barriers related by its measured gap, and were 0.45 eV off for electrons and 0.53 for holes (root mean square), with the largest misses on wide gaps. Their differences between two substrates under one metal beat predicting none, though for electrons only narrowly without the gaps of over 5 eV, but those between two metals on one substrate didn't: they were 0.44 eV off against 0.38, though 70% of those measured at 0.2 eV or more had the right sign. The works were compared with those of 62 pairs, mostly from liquid drops on ceramics or glass and then raised by 28% (the median by which the solid metals' calculated surface energies exceed their liquids' measured surface tensions), and were 0.76 J/m² too high on average, most of all on nitrides, SiC and diamond, and their differences were worse than predicting none (1.04 against 0.54 J/m²). The dipole is unchecked. Where two metals' barriers were calculated to differ by 0.65 eV or more, the measured difference was typically a third of that, so a ranking of metals is the calculation's, and may not hold in real contacts. The 25 electron barriers that were calculated at 0.6 eV or less, with 1.5 eV or more for holes, were 0.5 eV too low on average. About a fifth of the library was added after this comparison: most of its magnets, ordered alloys and semimetals, every crystal of over 24 atoms, and those with Pr, Nd or a noble gas. Eleven electron barriers with those metals, seven of them Cr's, were then 0.77 eV off, or 0.43 without Cr on BN, which was 2.2 eV too low. Three more were stopped unfinished.", "properties": {"electron barrier": {"bar": "missed, with an error in a change of substrate of 0.63 eV, against a bar of 0.40 and 1.31 for predicting no change", "least_change_taken_as_resolved": "0.65 eV"}, "hole barrier": {"bar": "missed, with an error in a change of substrate of 0.80 eV, against a bar of 0.40 and 1.71 for predicting no change", "least_change_taken_as_resolved": "0.8 eV"}}, "failed": {"a barrier's change between two metals on one substrate": "an error of 0.44 eV, against a bar of 0.40 and 0.38 for predicting no change", "work of separation": "an error in a change of 1.04 J/m², against a bar of 0.45 and 0.54 for predicting no change"}}, "known_limit": "Against measurements of liquid metals on crystals with a gap, this method's works of separation did worse than predicting no change. They are those of ideal, clean faces, and can be many times the measured ones, above all on diamond, SiC and nitrides. Our DFT code often warns that a k-mesh, which is shifted off Γ, lacks the crystal's symmetry. For 107 bulk crystals with that warning, the HSE06 gaps were within 0.1 eV of VASP's. Its effect on the slabs is untested.", "warnings": ["Nothing tests how far the two crystals would react in time, or whether this interface could be grown. Other faces, endings or oxygen contents can give very different values."], "caution": "Some of these results are doubtful; see the notes after them.", "substrate": {"formula": "SiGe", "space_group": "F-43m", "lattice_lengths_A": [5.53, 5.53, 5.53], "face": "(110)", "cells_in_the_ending": 1, "outer_planes_before_relaxing": "SiGe, SiGe at 2.0 Å", "on_the_relaxed_bare_face": "each element's outermost atom lies at a depth of 0.0 Å for Ge and 0.8 Å for Si", "hse06_gap_eV": 1.01, "r2scan_rvv10_gap_without_spin_orbit_coupling_eV": 0.72, "spin_orbit_coupling_included": true, "bare_ionisation_energy_eV": 5.18, "bare_electron_affinity_eV": 4.17}, "film": {"formula": "NbAs2", "space_group": "C2/m", "lattice_lengths_A": [9.362, 3.405, 7.82], "face": "(001)", "cells_in_the_ending": 1, "outer_planes_before_relaxing": "Nb, As at 0.6 Å, As at 2.1 Å, Nb at 2.7 Å", "on_the_relaxed_bare_face": "each element's outermost atom lies at a depth of 0.0 Å for As and 0.4 Å for Nb", "note": "The lattice lengths are the unstrained crystal's, and the bare levels the strained film's.", "bare_work_function_eV": 4.01}, "fit": "4 cells of NbAs₂(001) on 3 of SiGe(110), with [010] along [1-1-2], in 64.9 Å² and 126 atoms; the film is strained by +2.3% and −0.5% in the plane and −0.4% along its normal", "values": {"electron_barrier_eV": 0.85, "hole_barrier_eV": 0.16, "work_of_separation_J_per_m2": 2.64, "shortest_distance_across_A": 2.53, "interface_dipole_eV": -1.01}, "standard_errors": {}, "definitions": {"electron_barrier_eV": "The substrate's conduction edge less the Fermi level.", "hole_barrier_eV": "The Fermi level less the substrate's valence edge.", "work_of_separation_J_per_m2": "The energy to part the interface into two relaxed slabs, with the film still strained.", "shortest_distance_across_A": "The shortest distance between an atom of the substrate and one of the film.", "interface_dipole_eV": "How far joining raises the film's levels against the substrate's, from where a common vacuum level puts them."}, "search": ["the learned potential PET-MAD, with D3's dispersion, relaxed 96 placings of 3 pairs of endings, and has a work of separation of 2.63 J/m² for this one", "SiGe ends, before relaxing and in one cell of its face, in SiGe, SiGe at 2.0 Å", "NbAs₂ ends, before relaxing and in one cell of its face, in Nb, As at 0.6 Å, As at 2.1 Å, Nb at 2.7 Å", "the far face of SiGe, away from the interface, is capped with hydrogen, which the count of atoms includes"], "other_endings": ["in the same DFT with NbAs₂ ending in As, Nb at 1.9 Å, As at 2.5 Å, which ranks 0.89 J/m² behind: electron barrier 0.86 eV, hole barrier 0.15 eV, dipole +0.03 eV and work of separation 1.80 J/m², with a bare work function of 5.06 eV for NbAs₂ and As–Si nearest across (its joined cell's furthest atom, of As, moved 1.18 Å; less sure, for charge in r²SCAN's own bands, states deep in a bare slab's gap and a rearranged bare slab)", "in the same DFT with NbAs₂ ending in As, As at 0.4 Å, Nb at 2.3 Å, As at 2.9 Å, which ranks 1.08 J/m² behind: electron barrier 0.32 eV, hole barrier 0.68 eV, dipole +0.59 eV and work of separation 1.54 J/m², with a bare work function of 5.08 eV for NbAs₂ and As–Si nearest across (its joined cell's furthest atom, of As, moved 0.65 Å; less sure, for states deep in a bare slab's gap)"], "bonding": "shortest distance across 2.53 Å (Nb–Si, the film's atom first); contacts within 1.17 times their covalent radii and 0.7 Å of both atoms' shortest: Nb–Si 7.7 per nm² at 2.53–2.90 Å, Nb–Ge 9.2 per nm² at 2.57–3.10 Å", "structure": {"cell_A": [[3.911, 5.53, 0.0], [-7.821, 5.53, 0.0], [0.0, 0.0, 50.4]], "symbols": "Ge Si Ge Si Ge Si Ge Si Ge Si Ge Si Ge Si Ge Si Ge Si Ge Si Ge Si Ge Si H H Ge Si Ge Si Ge Si Ge Si Ge Si Ge Si Ge Si Ge Si Ge Si Ge Si Ge Si Ge Si H H Ge Si Ge Si Ge Si Ge Si Ge Si Ge Si Ge Si Ge Si Ge Si Ge Si Ge Si Ge Si H H As As Nb As As Nb As As Nb As As Nb As As Nb As As Nb As As Nb As As Nb As As Nb As As Nb As As Nb As As Nb As As Nb As As Nb As As Nb As As Nb", "substrate_atoms": 78, "positions_from_the_learned_potential_A": [[-1.95, 8.28, 8.2], [0.01, 6.93, 8.19], [-3.9, 5.53, 10.12], [-5.86, 4.15, 10.12], [-1.95, 8.3, 12.08], [-3.91, 6.91, 12.08], [-3.91, 5.53, 14.03], [-1.96, 9.68, 14.03], [-1.96, 8.3, 15.99], [-3.91, 6.91, 15.99], [-3.91, 11.06, 17.94], [-1.96, 9.68, 17.94], [-1.96, 8.3, 19.9], [-3.91, 6.91, 19.9], [-3.91, 5.53, 21.85], [-1.96, 9.68, 21.85], [-1.96, 8.3, 23.81], [-3.91, 6.91, 23.81], [-3.91, 5.53, 25.77], [-1.96, 9.67, 25.75], [-1.95, 8.28, 27.69], [-3.95, 6.96, 27.7], [-3.79, 5.56, 29.65], [-5.78, 4.12, 29.64], [-1.95, 9.17, 6.95], [0.01, 6.05, 6.98], [-5.86, 8.28, 8.2], [-3.9, 6.93, 8.19], [-7.81, 5.53, 10.12], [1.96, 4.15, 10.12], [-5.86, 8.3, 12.08], [0.0, 1.38, 12.08], [0.0, 0.0, 14.03], [1.96, 4.15, 14.03], [1.96, 2.77, 15.99], [0.0, 1.38, 15.99], [-0.0, 5.53, 17.94], [1.96, 4.15, 17.94], [-5.87, 8.3, 19.9], [-0.0, 1.38, 19.9], [0.0, 0.0, 21.85], [1.96, 4.15, 21.85], [-5.87, 8.3, 23.81], [-0.0, 1.38, 23.81], [-3.93, 11.02, 25.71], [1.93, 4.15, 25.73], [1.85, 2.74, 27.64], [-0.04, 1.28, 27.66], [-7.61, 5.67, 29.73], [1.26, 3.74, 29.72], [1.96, 3.64, 6.95], [-3.9, 6.05, 6.98], [-1.95, 2.75, 8.2], [0.01, 1.4, 8.19], [0.01, 5.53, 10.12], [-1.95, 4.15, 10.12], [-1.95, 2.77, 12.08], [0.0, 6.91, 12.08], [-0.0, 5.53, 14.03], [-1.96, 4.15, 14.03], [-1.96, 2.77, 15.99], [-0.0, 6.91, 15.99], [-3.91, 5.53, 17.94], [-1.96, 4.15, 17.94], [-1.96, 2.77, 19.9], [0.0, 6.91, 19.9], [-0.0, 5.53, 21.85], [-1.96, 4.15, 21.85], [-1.96, 2.77, 23.81], [0.0, 6.91, 23.81], [0.01, 5.56, 25.8], [-1.94, 4.15, 25.82], [-1.89, 2.81, 27.83], [0.05, 6.98, 27.75], [0.04, 5.98, 29.94], [-1.34, 3.77, 30.08], [-1.95, 3.64, 6.95], [0.01, 0.52, 6.98], [-4.55, 5.64, 43.45], [-6.92, 5.24, 43.03], [-5.3, 6.17, 40.98], [0.29, 2.22, 40.5], [-6.67, 5.06, 38.92], [-4.0, 5.25, 38.37], [0.62, 2.0, 36.51], [-5.21, 6.1, 36.1], [-5.5, 4.22, 34.17], [0.1, 0.28, 33.65], [-4.99, 6.02, 32.15], [0.55, 2.1, 31.65], [-1.62, 1.49, 43.45], [-0.08, 6.62, 43.03], [-2.37, 2.02, 40.98], [-4.6, 3.6, 40.5], [0.17, 6.44, 38.92], [-1.07, 1.1, 38.37], [-4.27, 3.38, 36.51], [-2.3, 1.98, 36.17], [1.37, 5.64, 34.34], [-0.87, 7.22, 33.65], [-2.03, 1.81, 32.21], [-4.18, 3.36, 31.58], [-2.59, 8.4, 43.45], [-4.97, 8.01, 43.03], [-3.35, 8.93, 40.98], [2.24, 4.98, 40.5], [-4.72, 7.83, 38.92], [-2.05, 8.01, 38.37], [2.58, 4.76, 36.51], [-3.26, 8.88, 36.1], [-3.51, 6.99, 34.22], [2.09, 3.05, 33.65], [-2.99, 8.65, 31.97], [2.49, 4.81, 31.67], [0.34, 4.25, 43.45], [-2.03, 3.86, 43.03], [-0.42, 4.78, 40.98], [-2.65, 6.36, 40.5], [-1.78, 3.68, 38.92], [0.89, 3.87, 38.37], [-2.31, 6.14, 36.51], [-0.34, 4.74, 36.16], [-0.6, 2.82, 34.34], [-2.83, 4.41, 33.68], [-0.1, 4.56, 32.46], [-2.21, 5.98, 31.61]], "relaxed_positions_A": [[-1.95, 8.28, 8.2], [0.01, 6.93, 8.19], [-3.9, 5.53, 10.12], [-5.86, 4.15, 10.12], [-1.95, 8.3, 12.08], [-3.91, 6.91, 12.08], [-3.91, 5.53, 14.03], [-1.96, 9.68, 14.03], [-1.96, 8.3, 15.99], [-3.91, 6.91, 15.99], [-3.91, 11.06, 17.94], [-1.96, 9.68, 17.94], [-1.96, 8.3, 19.9], [-3.91, 6.91, 19.9], [-3.91, 5.53, 21.85], [-1.96, 9.68, 21.85], [-1.96, 8.3, 23.81], [-3.91, 6.91, 23.81], [-3.91, 5.52, 25.76], [-1.95, 9.67, 25.76], [-1.94, 8.28, 27.73], [-3.94, 6.95, 27.68], [-3.76, 5.49, 29.61], [-5.82, 4.17, 29.65], [-1.95, 9.17, 6.95], [0.01, 6.05, 6.98], [-5.86, 8.28, 8.2], [-3.9, 6.93, 8.19], [-7.81, 5.53, 10.12], [1.96, 4.15, 10.12], [-5.86, 8.3, 12.08], [0.0, 1.38, 12.08], [0.0, 0.0, 14.03], [1.96, 4.15, 14.03], [1.96, 2.77, 15.99], [0.0, 1.38, 15.99], [0.0, 5.53, 17.94], [1.96, 4.15, 17.94], [-5.87, 8.3, 19.9], [0.0, 1.38, 19.9], [0.0, 0.0, 21.85], [1.96, 4.15, 21.85], [-5.87, 8.3, 23.81], [0.0, 1.38, 23.81], [-3.93, 11.01, 25.71], [1.94, 4.15, 25.72], [1.85, 2.73, 27.62], [-0.05, 1.3, 27.64], [-7.61, 5.76, 29.74], [1.33, 3.67, 29.73], [1.96, 3.64, 6.95], [-3.9, 6.05, 6.98], [-1.95, 2.75, 8.2], [0.01, 1.4, 8.19], [0.01, 5.53, 10.12], [-1.95, 4.15, 10.12], [-1.95, 2.77, 12.08], [0.0, 6.91, 12.08], [0.0, 5.53, 14.03], [-1.96, 4.15, 14.03], [-1.96, 2.77, 15.99], [0.0, 6.91, 15.99], [-3.91, 5.53, 17.94], [-1.96, 4.15, 17.94], [-1.96, 2.77, 19.9], [0.0, 6.91, 19.9], [0.0, 5.53, 21.85], [-1.96, 4.15, 21.85], [-1.96, 2.77, 23.81], [0.0, 6.91, 23.81], [0.02, 5.57, 25.8], [-1.92, 4.17, 25.81], [-1.89, 2.85, 27.83], [0.08, 6.97, 27.77], [0.1, 6.03, 29.99], [-1.21, 3.8, 30.06], [-1.95, 3.64, 6.95], [0.01, 0.52, 6.98], [-4.58, 5.63, 43.48], [-6.95, 5.23, 43.06], [-5.33, 6.16, 41.01], [0.26, 2.21, 40.52], [-6.7, 5.05, 38.95], [-4.03, 5.24, 38.4], [0.59, 1.99, 36.53], [-5.21, 6.07, 36.13], [-5.5, 4.18, 34.19], [0.1, 0.27, 33.64], [-4.99, 5.98, 32.14], [0.5, 2.11, 31.68], [-1.65, 1.48, 43.48], [-0.11, 6.62, 43.06], [-2.4, 2.01, 41.01], [-4.63, 3.59, 40.52], [0.14, 6.44, 38.95], [-1.1, 1.09, 38.4], [-4.29, 3.37, 36.53], [-2.29, 1.96, 36.19], [1.37, 5.63, 34.34], [-0.9, 7.18, 33.67], [-2.09, 1.83, 32.23], [-4.31, 3.35, 31.61], [-2.62, 8.39, 43.48], [-5.0, 8.0, 43.06], [-3.38, 8.92, 41.01], [2.21, 4.97, 40.52], [-4.74, 7.82, 38.95], [-2.08, 8.01, 38.4], [2.55, 4.75, 36.53], [-3.25, 8.85, 36.13], [-3.53, 6.97, 34.24], [2.05, 3.05, 33.69], [-3.05, 8.62, 32.06], [2.44, 4.86, 31.67], [0.31, 4.24, 43.48], [-2.06, 3.85, 43.06], [-0.44, 4.78, 41.01], [-2.67, 6.36, 40.52], [-1.81, 3.67, 38.95], [0.86, 3.86, 38.4], [-2.34, 6.14, 36.53], [-0.33, 4.71, 36.18], [-0.62, 2.8, 34.34], [-2.85, 4.41, 33.66], [-0.11, 4.55, 32.43], [-2.2, 5.96, 31.6]], "largest_force_eV_per_A": 0.048}, "notes_on_the_results": {"warnings": ["Alone, the slab of SiGe has states deep in its gap, as a face that isn't fully reconstructed does. Its bare levels, the dipole and the work may therefore be far from a real surface's, and so may the line-up where the crystals hardly bond.", "NbAs₂ has few states at its Fermi level, which its faces, strain or doping can therefore move, and it's calculated without spin–orbit coupling.", "Alone, the slab of NbAs₂ has rearranged, moving an atom of Nb by 1.2 Å. Its bare levels are that slab's, and the work is measured against it."]}, "run_times": ["structure search with the learned potential PET-MAD and D3 (126 atoms): 401 s on 16 vCPUs (AMD EPYC).", "r²SCAN+rVV10 potentials and edges of a bulk crystal in our DFT code (2 atoms): 3 s on 16 vCPUs (AMD EPYC).", "HSE06 band edges of a bulk crystal in our DFT code (2 atoms): 4 s on 16 vCPUs (AMD EPYC).", "r²SCAN+rVV10 relaxation of a slab in our DFT code, 7 runs (48 to 126 atoms): 68 to 559 s each on 16 vCPUs (AMD EPYC).", "r²SCAN+rVV10 single point of a slab in our DFT code, 4 runs (78 to 126 atoms): 168 to 521 s each on 60 vCPUs (AMD EPYC, Intel Xeon).", "r²SCAN+rVV10 single point of a slab in our DFT code, 3 runs (48 atoms): 112 to 175 s each on 16 vCPUs (AMD EPYC, Intel Xeon)."]}